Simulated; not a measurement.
{"formula": "Fr2PdCl5", "space_group": "P4/mmm", "property": "effective masses", "method": {"name": "r²SCAN+rVV10 without spin–orbit coupling or phonons, as the bare bands' conductivity masses, averaged over each edge's carriers at 300 K", "program": "The DFT code and BoltzTraP2 26.3.1", "known_error": "We have no test on magnets, whose masses depend strongly on the functional."}, "notes": ["A carrier's mass is the harmonic mean over directions.", "The distance to the next band is the least at one k-point, among the states within 0.1 eV of the edge.", "Spin–orbit coupling on its heavy atoms can change the masses markedly.", "The moments are held in their order, which a real crystal may have lost at 300 K. Another order, even of nearly the same energy, can halve or double a heavy mass.", "The remaining notes are on the crystal's structure and ground state.", "Nearly all the compounds of Fr from which the hull is built are copies of like elements' compounds, so a missing competing phase is likelier than usual.", "r²SCAN+rVV10 can choose the wrong magnetic order, or give one to a crystal that really has none."], "caution": "Some of these results are doubtful; see the notes after them.", "structure": {"cell": {"a": 7.244, "c": 5.091}, "sites": [["Fr", "2e", 0, 0.5, 0.5], ["Pd", "1a", 0, 0, 0], ["Cl", "1b", 0, 0, 0.5], ["Cl", "4j", 0.2287, 0.2287, 0]], "relaxed_in": "r²SCAN+rVV10", "starting_structure": "a guess, made by putting other elements into another crystal's structure, with its cell estimated from like compounds, by learned potentials and a fit to DFT's volumes"}, "values": {"electron_mass_mₑ": 0.16, "electron_masses_by_direction_mₑ": {"in the ab plane": 25, "along c": 0.053}, "electron_density_of_states_mass_mₑ": 2.7, "effective_density_of_conduction_states_at_300_K_per_cm3": 1.1e+20, "distance_to_the_next_conduction_band_of_its_spin_eV": 0.25, "hole_mass_mₑ": 0.14, "hole_masses_by_direction_mₑ": {"in the ab plane": 33, "along c": 0.047}, "hole_density_of_states_mass_mₑ": 3.1, "effective_density_of_valence_states_at_300_K_per_cm3": 1.3e+20, "distance_to_the_next_valence_band_of_its_spin_eV": 1.12}, "ground_state": {"method": "r²SCAN+rVV10", "program": "dft", "energy_above_hull_meV_per_atom": 0, "magnetic_order": "antiferromagnetic"}, "notes_on_the_results": {"notes": ["The gap of these bands, 0.38 eV, is well under HSE06's, 1.58, so a light band's mass is probably too light.", "The magnetic cell is twice as large as the crystal's primitive cell. That folds the bands, so the next band can be the same one, brought from another wavevector.", "The remaining notes are on the crystal's structure and ground state.", "In r²SCAN+rVV10, a gap as narrow as this crystal's is often half the real one, or less."]}, "run_times": {"this_property": ["r²SCAN+rVV10 single point with band energies, 7 runs (16 atoms, 192 k-points, spin-polarised): from 35 s (bands at 1 k-point) to 3.7 min (bands at 320 k-points) on 16 vCPUs, summing to 12 min.", "BoltzTraP2, band interpolation and Boltzmann transport (16 atoms, 6 bands, 522 irreducible k-points): 6 s on 4 vCPUs (AMD EPYC).", "Together these used 3.3 vCPU-hours."]}}